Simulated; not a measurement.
{"formula": "RaTl3", "space_group": "P6_3/mmc", "property": "orbital make-up of the electronic states", "method": {"name": "r²SCAN, with Löwdin's projections of the states", "program": "our DFT code", "known_error": "In our tests on 61 crystals, our DFT code and VASP agreed within 0.05 eV on a centre and 1 point on a share nine times in ten, but another choice of orbitals often changes a share by 10 to 60% of itself, and typically moves a centre by 0.1 eV, or by 0.3 for an early metal's d and 0.7 for a metal's p."}, "notes": ["Our DFT code projects the states on free atoms' orbitals, made orthogonal by Löwdin's method, and our own script averages over energy, so counts and shares are approximate.", "A shell's centre is the mean energy of the middle 80% of its filled states, over all its element's atoms, and its marks are the means around their 10% and 90% points. Its count includes its share of the bonds, so a formally empty shell has one too.", "Energies are from the Fermi level, and states are counted down to −17 eV. A shell may have gaps between its marks, so its centre is a mean and needn't be a level. Weight in a distant band can pull a mark far out, and the centre too.", "Densities of states are of both spins, and are converged to about 5%, except beside narrow peaks and in dips. Those at the Fermi level are averaged over about 0.1 eV, so beside a steep edge they take in its tail.", "The rest of the states lies in shells that aren't named, such as most elements' outer s, or in no orbital, as between the atoms. Most metals' empty p shells aren't projected on, so their neighbours' counts and shares take in part of that weight.", "The empty d shell of Ra is projected on for the shares, and not for the counts.", "The d shell of Ra is wide enough to take in part of the neighbours' states, so its weight at the Fermi level can be too high.", "These states are calculated without spin–orbit coupling, which would split Tl 6p.", "The remaining notes are on the crystal's structure and ground state.", "Rough estimates, from structures that learned potentials relaxed, put some other structures of this formula higher, and DFT didn't calculate them.", "Nearly all the compounds of Ra from which the hull is built are copies of like elements' compounds, so a missing competing phase is likelier than usual."], "structure": {"cell": {"a": 7.972, "c": 5.188}, "sites": [["Ra", "2c", "1/3", "2/3", 0.25], ["Tl", "6h", 0.8581, 0.7162, 0.25]], "relaxed_in": "r²SCAN", "starting_structure": "a guess, made by putting other elements into another crystal's structure, with its cell estimated from like compounds, by learned potentials and a fit to DFT's volumes"}, "values": {"filled_shells": {"Tl 6s": {"electrons_per_atom": 1.6, "centre_eV": -5.96, "lower_mark_eV": -8.7, "upper_mark_eV": -3.2}, "Tl 6p": {"electrons_per_atom": 2.0, "centre_eV": -2.27, "lower_mark_eV": -8.6, "upper_mark_eV": -0.3}}, "states_at_the_fermi_level_per_eV_per_atom": 0.55, "mean_states_per_eV_per_atom_in_ranges_from_the_fermi_level": {"−1.5 to 0 eV": 0.69, "−0.3 to 0 eV": 0.67, "0 to 0.3 eV": 0.47, "0 to 1.5 eV": 0.46}, "shares_at_the_fermi_level_percent": {"Tl 6p": 61, "Ra 6d": 31, "Tl 6s": 5, "the rest": 3}, "states_at_the_fermi_level_per_eV_per_atom_of_its_element": {"Ra 6d": 0.67, "Tl 6s": 0.035, "Tl 6p": 0.45}}, "ground_state": {"method": "r²SCAN", "program": "our DFT code", "energy_above_hull_meV_per_atom": 12, "magnetic_order": "none"}, "notes_on_the_results": {"notes": ["Within 1.5 eV of the Fermi level the density of states, per eV and atom and averaged over about 0.1 eV, is highest (0.88) at −0.65 eV. It stays above half of that from −1.53 to +0.42 eV, which reaches beyond those 1.5 eV. Within 1.5 eV of the Fermi level it is lowest (0.28) at +0.60 eV."]}, "run_times": {"this_property": ["Our DFT code, r²SCAN single point with density of states, 2 runs (8 atoms, 175 k-points, 1,300-point k-mesh for the density of states): 16 to 30 s each on 16 vCPUs (Intel Xeon).", "Of these, the runs added for the analysis of the shells (methods run: r²SCAN) used 8.0 vCPU-minutes.", "Of these, the runs added for the analysis of the Fermi level (methods run: r²SCAN) used 4.3 vCPU-minutes.", "A calculation may also rest on runs that weren't added for it."]}}